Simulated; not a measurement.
{"series": "Adsorption of the hydrides of C, N, O and F on bare NiSi(010), in the setting Pnma, whose b is the shortest axis, beyond DFT", "what_changes": "the element", "about": "These values are gathered from the members' own records, and the series may have further members that aren't given here. A pair of members is compared in the methods that have both. The methods disagree on it if two put it in opposite orders, each by more than any stated margin, and it's otherwise too close to tell if one is within that margin. Signs are counted likewise. A percentage is null where the mean size is within the margin. Agreement between methods doesn't show that they're right.", "quantities": [{"quantity": "adsorption energy, in eV", "methods_and_checks": ["Plane-wave PAW DFT, with one adsorbate in a periodic slab's cell. A learned potential proposed the poses, r²SCAN+rVV10 relaxed the best, and the other functionals took its lowest structure, which they relaxed again on metals and left as it was elsewhere, so another form may be lower in them. Each value is for the lowest structure found in which the adsorbate stays whole, counted from the clean slab and the free adsorbate, and is negative for binding. A member that reacted in every start, or in effect in its lowest structure, is missing. Reactions weren't searched for and no barrier was calculated, so a member with no remark on a lower product may be only metastable too. Members can also differ in their cell, as each one's coverage shows, and unlike surfaces in their slab's thickness and in how fully they're ended. The methods beyond DFT are single points on r²SCAN+rVV10's structures. The RPA takes the whole slab and PBEsol's orbitals, and rSE adds renormalised single excitations. A CCSD(T)-corrected value is RPA+rSE's on the slab, or failing that r²SCAN+rVV10's, plus CCSD(T)'s difference from it on a capped cluster."], "members": [{"member": "NH3", "note": "0.9 per nm²; N bonded to the surface's Si at 1.95 Å; counted from a metastable form of the clean slab; in r²SCAN+rVV10 its class is unchecked against measurements; in RPA its class is unchecked against measurements", "RPA": -1.1, "r²SCAN+rVV10": -1.31, "rev-vdW-DF2": -1.13, "vdW-DF2": -0.74, "RPBE": -0.7}, {"member": "H2O", "note": "0.9 per nm²; O bonded to the surface's Si at 1.90 Å; counted from a metastable form of the clean slab; in r²SCAN+rVV10 its class is unchecked against measurements; in RPA its class is unchecked against measurements", "RPA": -0.51, "r²SCAN+rVV10": -0.81, "rev-vdW-DF2": -0.61, "vdW-DF2": -0.28, "RPBE": -0.27}, {"member": "HF", "note": "0.9 per nm²; F partly bonded to the surface's Ni at 2.30 Å; counted from a metastable form of the clean slab; the search also met a lower product of a reaction, at -2.55 eV in r²SCAN+rVV10; in r²SCAN+rVV10 its class is unchecked against measurements; in RPA its class is unchecked against measurements", "RPA": -0.11, "r²SCAN+rVV10": -0.36, "rev-vdW-DF2": -0.21, "vdW-DF2": -0.18}], "agreement": {"margin": 0.05, "all methods": {"on_each_member's_sign": {"agree": 3, "disagree": 0}, "on_each_pair's_order": {"agree": 3, "disagree": 0}}, "r²SCAN+rVV10 against RPA": {"on_each_member's_sign": {"agree": 3, "disagree": 0}, "on_each_pair's_order": {"agree": 3, "disagree": 0}, "mean_difference": -0.253, "mean_absolute_difference_as_percent_of_the_mean_size": 44.2, "mean_absolute_difference_in_changes_between_members_as_percent_of_their_mean_size": 9.1}, "rev-vdW-DF2 against RPA": {"on_each_member's_sign": {"agree": 3, "disagree": 0}, "on_each_pair's_order": {"agree": 3, "disagree": 0}, "mean_difference": -0.0767, "mean_absolute_difference_as_percent_of_the_mean_size": 13.4, "mean_absolute_difference_in_changes_between_members_as_percent_of_their_mean_size": 7.1}, "vdW-DF2 against RPA": {"on_each_member's_sign": {"agree": 3, "disagree": 0}, "on_each_pair's_order": {"agree": 3, "disagree": 0}, "mean_difference": 0.173, "mean_absolute_difference_as_percent_of_the_mean_size": 38.4, "mean_absolute_difference_in_changes_between_members_as_percent_of_their_mean_size": 43.4}, "RPBE against RPA": {"on_each_member's_sign": {"agree": 2, "disagree": 0}, "on_each_pair's_order": {"agree": 1, "disagree": 0}, "mean_difference": 0.32, "mean_absolute_difference_as_percent_of_the_mean_size": 39.8, "mean_absolute_difference_in_changes_between_members_as_percent_of_their_mean_size": 27.1}}}]}